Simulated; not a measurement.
{"material": "Pnma BiCuS₂(001) on Pnnm In₄Se₃(010)", "family": "junctions of semiconductors and insulators", "design": {"substrate": "In4Se3", "film": "BiCuS2", "fit": 1}, "method": "One abrupt interface between two stoichiometric slabs in vacuum, at 0 K, with the film strained to the substrate. Indices are on the axes of each space group's standard setting. Each crystal was relaxed beforehand in r²SCAN+rVV10 in VASP. The learned potential PET-MAD ranked its faces and endings, and with D3 chose the arrangement, and but for magnetic metals and some other magnets set the film's thinning and inner displacements and each slab's far face, which DFT holds as they are. r²SCAN+rVV10 in our DFT code (PAW, 480 eV, dipole correction) relaxed up to 6 Å on each side of the interface, and the same atoms of each slab alone, for up to three pairs of endings. The values are those of the pair with the highest work of separation less the cost of its two cuts, which is the potential's less what the bare slabs gain in DFT. Band edges are those of the unstrained bulk crystals in HSE06, plus any spin–orbit shift, lined up by the atoms' potentials in each slab's middle, and followed to the interface along any field there. The spin–orbit shifts of BiCuS₂ are HSE06's own, on that build. They're how far the whole zone's edges move, against the mean potential, when the coupling is turned on. The spin–orbit shifts of In₄Se₃ are from r²SCAN in VASP.", "check_against_measurements": {"summary": "The valence offsets were compared with published measurements on 103 pairs, whatever face was measured, and the conduction offsets on 40, many of them derived from measured gaps. They were 0.91 and 0.93 eV off (root mean square). Half of the valence offsets were within 0.38 eV, but 19 missed by over 1 eV, and the worst by 3.9 eV. Sorted afterwards, those with a face that is said to be made neutral by a partly filled plane, or with a warning of a field, did no better than predicting no change, and those with a gap of over 6 eV were about 1.2 eV off. The work and the dipole are unchecked. About a fifth of the library was added after this comparison: most of its magnets, ordered alloys and semimetals, every crystal of over 24 atoms, and those with Pr, Nd or a noble gas.", "properties": {"valence offset": {"bar": "missed, with a mean error in a change of 0.92 eV, against a bar of 0.35 and 1.76 for predicting no change", "least_change_taken_as_resolved": "0.95 eV"}, "conduction offset": {"bar": "missed, with a mean error in a change of 0.70 eV, against a bar of 0.35 and 1.42 for predicting no change", "least_change_taken_as_resolved": "0.95 eV"}}}, "warnings": ["Only those faces of In₄Se₃ that have small cells were tried, so it may have one of lower energy.", "Nothing tests how far the two crystals would react in time, or whether this interface could be grown. Other faces, endings or oxygen contents can give very different values."], "caution": "Some of these results are doubtful; see the notes after them.", "substrate": {"formula": "In4Se3", "space_group": "Pnnm", "lattice_lengths_A": [12.372, 15.444, 4.085], "face": "(010)", "cells_in_the_ending": 1, "outer_planes_before_relaxing": "InSe, In at 1.7 Å, Se at 2.6 Å", "on_the_relaxed_bare_face": "each element's outermost atom lies at a depth of 0.0 Å for Se and 0.4 Å for In", "hse06_gap_eV": 0.62, "r2scan_rvv10_gap_without_spin_orbit_coupling_eV": 0.45, "spin_orbit_coupling_included": true, "bare_ionisation_energy_eV": 4.86, "bare_electron_affinity_eV": 4.24}, "film": {"formula": "BiCuS2", "space_group": "Pnma", "lattice_lengths_A": [6.179, 3.892, 14.384], "face": "(001)", "cells_in_the_ending": 1, "outer_planes_before_relaxing": "CuS, S at 1.2 Å, Bi at 1.7 Å", "on_the_relaxed_bare_face": "each element's outermost atom lies at a depth of 0.0 Å for S, 0.7 Å for Cu and 1.6 Å for Bi", "note": "The lattice lengths are the unstrained crystal's, and the bare levels the strained film's.", "hse06_gap_eV": 1.08, "r2scan_rvv10_gap_without_spin_orbit_coupling_eV": 0.73, "spin_orbit_coupling_included": true, "bare_ionisation_energy_eV": 6.08, "bare_electron_affinity_eV": 5.0}, "fit": "2 cells of BiCuS₂(001) on 1 of In₄Se₃(010), with [010] along [001], in 50.5 Å² and 106 atoms; the film is strained by +5.0% and +0.1% in the plane and −3.0% along its normal", "values": {"valence_offset_eV": -0.79, "conduction_offset_eV": -0.32, "work_of_separation_J_per_m2": 0.27, "shortest_distance_across_A": 2.47, "interface_dipole_eV": 0.43, "alignment": "staggered (type II), with the lower conduction edge in BiCuS₂ and the higher valence edge in In₄Se₃"}, "standard_errors": {}, "definitions": {"valence_offset_eV": "The film's valence edge less the substrate's.", "conduction_offset_eV": "The film's conduction edge less the substrate's.", "work_of_separation_J_per_m2": "The energy to part the interface into two relaxed slabs, with the film still strained.", "shortest_distance_across_A": "The shortest distance between an atom of the substrate and one of the film.", "interface_dipole_eV": "How far joining raises the film's levels against the substrate's, from where a common vacuum level puts them."}, "search": ["the learned potential PET-MAD, with D3's dispersion, relaxed 32 placings, and has a work of separation of 0.29 J/m² for this one", "In₄Se₃ ends, before relaxing and in one cell of its face, in InSe, In at 1.7 Å, Se at 2.6 Å", "BiCuS₂ ends, before relaxing and in one cell of its face, in CuS, S at 1.2 Å, Bi at 1.7 Å"], "other_endings": [], "bonding": "shortest distance across 2.47 Å (Cu–Se, the film's atom first); contacts within 1.17 times their covalent radii and 0.7 Å of both atoms' shortest: Cu–Se 2.0 per nm² at 2.47 Å", "structure": {"cell_A": [[4.085, 0.0, 0.0], [0.0, 12.372, 0.0], [0.0, 0.0, 67.2]], "symbols": "In Se In Se In In Se Se In In Se In Se In In Se In Se In In Se Se In In Se In Se In In Se In Se In In Se Se In In Se In Se In S Cu S Bi Bi S Cu S S Cu S Bi Bi S Cu S S Cu S Bi Bi S Cu S S Cu S Bi Bi S Cu S S Cu S Bi Bi S Cu S S Cu S Bi Bi S Cu S S Cu S Bi Bi S Cu S S Cu S Bi Bi S Cu S", "substrate_atoms": 42, "positions_from_the_learned_potential_A": [[4.08, 11.02, 7.24], [4.08, 8.15, 6.87], [2.04, 7.89, 8.5], [2.04, 10.44, 9.54], [2.05, 6.51, 10.91], [4.08, 10.43, 11.37], [2.05, 1.74, 11.4], [0.01, 7.88, 12.16], [2.04, 4.15, 12.45], [0.01, 0.52, 12.69], [0.0, 4.32, 14.2], [2.04, 7.49, 14.56], [2.04, 10.44, 14.56], [0.0, 1.78, 15.16], [0.0, 10.59, 16.24], [2.04, 1.93, 16.83], [2.04, 4.88, 16.84], [0.0, 8.05, 17.2], [0.0, 12.06, 18.59], [2.04, 8.18, 18.95], [0.0, 4.46, 19.23], [2.04, 10.65, 19.89], [0.0, 1.99, 20.16], [2.04, 5.87, 20.53], [2.04, 1.87, 21.92], [0.0, 11.07, 22.28], [0.0, 8.11, 22.29], [2.04, 4.41, 22.88], [2.04, 7.97, 23.96], [0.0, 4.26, 24.56], [0.0, 1.3, 24.56], [2.04, 10.51, 24.92], [2.04, 6.69, 26.41], [4.08, 10.32, 26.69], [2.04, 1.63, 26.93], [4.08, 7.91, 27.72], [2.05, 4.21, 27.64], [4.08, 0.31, 28.24], [0.01, 4.22, 29.4], [4.02, 1.78, 30.62], [1.97, 2.34, 32.15], [2.08, 5.48, 31.59], [1.45, 8.27, 60.33], [1.45, 4.21, 59.64], [3.49, 5.15, 59.29], [3.5, 7.65, 58.73], [1.45, 4.42, 56.78], [1.45, 6.93, 56.29], [3.49, 7.58, 55.33], [3.49, 3.68, 55.23], [3.49, 6.77, 53.19], [3.49, 4.48, 53.09], [1.45, 3.78, 52.12], [1.45, 7.45, 51.57], [3.49, 4.57, 49.87], [3.49, 8.23, 49.32], [1.45, 7.54, 48.36], [1.45, 5.25, 48.25], [1.45, 8.35, 46.22], [1.45, 4.44, 46.12], [3.49, 5.14, 45.15], [3.5, 7.66, 44.6], [1.45, 4.36, 42.89], [1.45, 6.88, 42.34], [3.49, 7.58, 41.37], [3.49, 3.68, 41.27], [3.49, 6.77, 39.24], [3.49, 4.48, 39.13], [1.44, 3.75, 38.21], [1.45, 7.55, 37.69], [3.44, 4.51, 36.03], [3.48, 8.32, 35.11], [1.44, 7.4, 34.87], [1.38, 5.21, 34.39], [1.45, 2.09, 60.33], [1.45, 10.4, 59.64], [3.49, 11.33, 59.29], [3.5, 1.47, 58.73], [1.45, 10.61, 56.78], [1.45, 0.75, 56.29], [3.49, 1.39, 55.33], [3.49, 9.86, 55.23], [3.49, 0.58, 53.19], [3.49, 10.67, 53.09], [1.45, 9.97, 52.12], [1.45, 1.26, 51.57], [3.49, 10.76, 49.87], [3.49, 2.05, 49.32], [1.45, 1.35, 48.36], [1.45, 11.44, 48.25], [1.45, 2.16, 46.22], [1.45, 10.63, 46.12], [3.49, 11.33, 45.15], [3.5, 1.48, 44.6], [1.45, 10.54, 42.89], [1.45, 0.69, 42.34], [3.49, 1.39, 41.37], [3.49, 9.86, 41.27], [3.49, 0.58, 39.24], [3.49, 10.67, 39.13], [1.45, 10.05, 38.17], [1.42, 1.22, 37.62], [3.46, 10.83, 35.71], [3.6, 2.03, 35.36], [1.58, 1.3, 34.39], [1.43, 11.43, 34.11]], "relaxed_positions_A": [[4.08, 11.02, 7.24], [4.08, 8.15, 6.87], [2.04, 7.89, 8.5], [2.04, 10.44, 9.54], [2.05, 6.51, 10.91], [4.08, 10.43, 11.37], [2.05, 1.74, 11.4], [0.01, 7.88, 12.16], [2.04, 4.15, 12.45], [0.01, 0.52, 12.69], [0.0, 4.32, 14.2], [2.04, 7.49, 14.56], [2.04, 10.44, 14.56], [0.0, 1.78, 15.16], [0.0, 10.59, 16.24], [2.04, 1.93, 16.83], [2.04, 4.88, 16.84], [0.0, 8.05, 17.2], [0.0, 12.06, 18.59], [2.04, 8.18, 18.95], [0.0, 4.46, 19.23], [2.04, 10.65, 19.89], [0.0, 1.99, 20.16], [2.04, 5.87, 20.53], [2.04, 1.87, 21.92], [0.0, 11.07, 22.28], [0.0, 8.11, 22.29], [2.04, 4.41, 22.88], [2.04, 7.97, 23.96], [0.0, 4.26, 24.56], [0.0, 1.3, 24.56], [2.04, 10.51, 24.92], [2.04, 6.73, 26.43], [4.08, 10.33, 26.68], [2.02, 1.66, 26.96], [4.08, 7.95, 27.75], [2.04, 4.23, 27.64], [4.06, 0.31, 28.25], [-0.01, 4.26, 29.43], [4.02, 1.8, 30.61], [1.96, 2.38, 32.18], [2.04, 5.38, 31.51], [1.46, 8.3, 60.35], [1.46, 4.24, 59.67], [3.51, 5.17, 59.32], [3.51, 7.68, 58.76], [1.46, 4.45, 56.8], [1.46, 6.96, 56.32], [3.5, 7.61, 55.35], [3.51, 3.7, 55.25], [3.5, 6.79, 53.22], [3.51, 4.51, 53.11], [1.46, 3.81, 52.14], [1.46, 7.47, 51.6], [3.5, 4.6, 49.89], [3.51, 8.26, 49.35], [1.46, 7.56, 48.38], [1.46, 5.28, 48.28], [1.47, 8.37, 46.24], [1.46, 4.47, 46.14], [3.5, 5.17, 45.17], [3.51, 7.69, 44.63], [1.47, 4.38, 42.92], [1.46, 6.91, 42.37], [3.5, 7.61, 41.4], [3.51, 3.7, 41.3], [3.5, 6.79, 39.26], [3.51, 4.51, 39.16], [1.46, 3.79, 38.22], [1.46, 7.55, 37.7], [3.47, 4.53, 35.99], [3.5, 8.33, 35.15], [1.45, 7.43, 34.87], [1.42, 5.25, 34.38], [1.46, 2.11, 60.35], [1.46, 10.42, 59.67], [3.51, 11.36, 59.32], [3.51, 1.49, 58.76], [1.46, 10.64, 56.8], [1.46, 0.77, 56.32], [3.5, 1.42, 55.35], [3.51, 9.89, 55.25], [3.5, 0.61, 53.22], [3.51, 10.7, 53.11], [1.46, 9.99, 52.14], [1.46, 1.29, 51.6], [3.5, 10.78, 49.89], [3.51, 2.08, 49.35], [1.46, 1.38, 48.38], [1.46, 11.47, 48.28], [1.47, 2.19, 46.24], [1.46, 10.65, 46.14], [3.5, 11.36, 45.17], [3.51, 1.5, 44.63], [1.47, 10.57, 42.92], [1.46, 0.72, 42.37], [3.5, 1.42, 41.4], [3.51, 9.89, 41.3], [3.5, 0.61, 39.26], [3.51, 10.7, 39.16], [1.46, 10.05, 38.17], [1.42, 1.28, 37.64], [3.48, 10.84, 35.73], [3.63, 2.04, 35.38], [1.61, 1.32, 34.38], [1.45, 11.44, 34.13]], "largest_force_eV_per_A": 0.023}, "notes_on_the_results": {"warnings": ["The comparison with measurements had no search of the whole zone, and took every spin–orbit shift from r²SCAN, so it doesn't test how the edges of BiCuS₂ are found here."]}, "run_times": ["structure search with the learned potential PET-MAD and D3 (106 atoms): 130 s on 16 vCPUs (AMD EPYC).", "r²SCAN+rVV10 potentials and edges of a bulk crystal in our DFT code, 2 runs (16 to 28 atoms): 9 to 11 s each on 16 vCPUs (AMD EPYC).", "HSE06 band edges of a bulk crystal in our DFT code, 2 runs (16 to 28 atoms): 8 to 13 s each on 60 vCPUs (AMD EPYC).", "r²SCAN+rVV10 relaxation of a slab in our DFT code, 3 runs (42 to 106 atoms): 74 to 604 s each on 16 vCPUs (Intel Xeon).", "r²SCAN+rVV10 single point of a slab in our DFT code, 3 runs (42 to 106 atoms): 47 to 182 s each on 16 vCPUs (Intel Xeon).", "HSE06 band edges of In₄Se₃, at listed points and over the zone, in our DFT code (28 atoms): 45 s on 16 vCPUs (Intel Xeon).", "HSE06 band edges of BiCuS₂, at listed points and over the zone, in our DFT code (16 atoms): 25 s on 16 vCPUs (AMD EPYC).", "HSE06 band edges of BiCuS₂ over the zone, without and with spin–orbit coupling, each started from r²SCAN, in our DFT code (16 atoms): 782 s on 16 vCPUs (Intel Xeon)."]}